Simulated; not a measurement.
{"material": "amorphous As₁₆Sb₈Se₇₆", "family": "chalcogenide glasses", "design": {"Ge": 0, "As": 16, "Sb": 8, "Si": 0, "Ga": 0, "chalcogens": {"Se": 100}}, "nominal_atomic_percent": {"As": 16, "Sb": 8, "Se": 76.0}, "method": "One small cell of this glass. Two learned potentials were used, both NEPs fitted to r²SCAN-D3. The second is the first, fitted further with 1,739 structures of Sb with S, Se or Te. The second quenched this cell from the melt, at the density of its own larger glasses. The first's quench, which is also among the runs, only gave the glass's own record its density. r²SCAN-D3 in the DFT code relaxed the atoms without spin, with the volume held, and HSE06 was run on the result. A gap lies between a cell's highest filled and lowest empty levels at Γ. The gap without tail states leaves about four orbitals per hundred atoms out of each band. The formation energy is from the elements' crystals, with no correction. The quench is many orders of magnitude faster than any real melt's, and the glass has no hydrogen or pores, so a deposited film may be denser or lighter. This composition may crystallise or unmix when it is really melted. The potentials' structures are approximate, which can leave the gaps a little too narrow, and the second's haven't been compared with measurements. No glass with Sb and without Ge was compared with measurements.", "check_against_measurements": "None of these values has been checked against measurements.", "atoms_in_the_cell": {"As": 14, "Sb": 6, "Se": 63}, "shows_crystalline_order": false, "formation_energy_ev_per_atom": -0.01, "r2scan_gap_ev": null, "r2scan_gap_without_tail_states_ev": 1.56, "hse06_gap_ev": null, "hse06_gap_without_tail_states_ev": 2.105, "relaxation": {"converged": true, "largest_force_left_ev_per_angstrom": 0.031}, "structure_from_the_learned_potential": {"cubic_cell_side_angstrom": 13.661, "positions_angstrom": {"As": [[8.562, 2.578, 6.413], [3.248, 4.915, 1.838], [4.721, 6.745, 7.049], [0.528, 13.481, 7.491], [11.004, 0.361, 0.112], [6.615, 5.143, 4.423], [13.546, 0.272, 4.05], [2.083, 8.662, 5.65], [6.379, 3.101, 0.142], [10.569, 13.603, 5.995], [8.328, 7.128, 10.102], [13.363, 13.337, 11.135], [10.343, 11.942, 2.683], [11.864, 4.085, 6.544]], "Sb": [[1.793, 11.207, 12.897], [0.406, 2.61, 1.44], [6.298, 3.888, 10.065], [11.566, 9.733, 12.559], [12.514, 6.838, 8.888], [0.136, 6.645, 12.886]], "Se": [[6.653, 11.463, 4.19], [6.043, 9.551, 3.031], [9.0, 5.262, 13.221], [9.787, 9.573, 2.341], [12.053, 4.161, 0.18], [1.202, 0.109, 12.965], [7.567, 12.609, 9.874], [9.872, 4.161, 5.157], [1.932, 8.044, 11.472], [9.242, 9.464, 0.092], [4.176, 9.078, 6.753], [4.174, 11.493, 11.819], [12.456, 3.279, 11.711], [6.8, 8.922, 9.523], [6.752, 6.154, 2.232], [7.733, 1.521, 12.506], [7.878, 10.521, 10.929], [13.429, 10.508, 3.873], [11.203, 7.435, 4.729], [3.751, 11.885, 8.314], [5.922, 1.971, 8.274], [7.471, 5.552, 8.46], [9.513, 7.707, 6.348], [1.122, 4.67, 2.89], [2.12, 10.499, 4.051], [0.349, 1.68, 5.981], [2.941, 7.257, 1.226], [0.542, 4.606, 10.909], [9.683, 11.599, 7.094], [12.105, 1.875, 3.009], [5.266, 12.661, 1.133], [2.795, 3.863, 8.383], [3.823, 13.194, 10.269], [10.57, 8.531, 8.256], [8.582, 2.84, 10.749], [2.875, 3.753, 13.363], [12.907, 6.237, 5.768], [7.438, 12.124, 7.604], [8.623, 0.732, 4.843], [4.434, 6.112, 4.731], [2.478, 6.14, 7.763], [0.433, 11.076, 10.662], [8.987, 13.115, 1.103], [7.414, 2.353, 2.195], [13.1, 8.796, 0.731], [11.629, 7.232, 11.446], [12.645, 10.619, 6.093], [3.802, 7.307, 12.685], [5.824, 2.92, 3.819], [1.848, 0.651, 2.761], [10.965, 4.781, 8.65], [10.219, 1.485, 7.795], [10.848, 13.226, 11.491], [4.973, 12.933, 3.455], [4.412, 3.054, 6.857], [5.598, 10.322, 0.84], [0.429, 1.276, 9.415], [7.154, 6.386, 12.185], [4.284, 1.875, 0.215], [2.867, 13.399, 6.79], [0.733, 9.709, 7.4], [12.192, 12.16, 1.121], [9.044, 5.948, 1.796]]}}, "structure_relaxed_by_dft": {"cubic_cell_side_angstrom": 13.661, "positions_angstrom": {"As": [[8.284, 2.496, 6.477], [3.417, 5.112, 1.709], [5.207, 7.404, 6.592], [0.466, 13.24, 7.631], [11.537, 0.183, 0.27], [6.819, 5.409, 4.159], [0.308, 0.292, 4.027], [2.312, 8.702, 5.32], [6.405, 2.978, 0.054], [10.416, 13.651, 5.924], [8.158, 6.904, 9.861], [13.444, 13.189, 11.093], [10.522, 11.91, 2.839], [11.568, 4.081, 6.851]], "Sb": [[1.684, 10.641, 12.564], [0.653, 2.699, 1.438], [5.84, 3.862, 10.294], [11.954, 9.543, 13.081], [12.577, 6.742, 9.223], [0.056, 6.194, 13.152]], "Se": [[6.718, 11.726, 4.116], [5.803, 9.801, 3.066], [8.941, 4.883, 13.04], [9.639, 9.707, 2.397], [12.061, 4.066, 0.242], [1.026, 13.495, 13.0], [7.61, 12.196, 9.78], [9.716, 4.137, 5.368], [1.768, 8.081, 11.422], [9.419, 9.751, 0.094], [4.406, 9.611, 6.073], [4.145, 11.247, 11.829], [12.352, 3.163, 11.703], [6.382, 8.587, 9.765], [7.022, 6.434, 1.986], [7.583, 1.248, 12.504], [7.692, 10.114, 10.982], [13.247, 9.778, 3.794], [10.844, 7.556, 5.15], [3.913, 11.828, 8.47], [4.798, 2.096, 8.632], [7.083, 5.204, 8.472], [9.539, 7.981, 7.043], [1.133, 5.079, 2.496], [1.881, 10.294, 3.584], [0.147, 1.447, 6.174], [3.487, 7.483, 1.059], [0.393, 4.49, 10.778], [9.695, 11.484, 6.686], [12.436, 1.907, 3.04], [4.424, 12.572, 1.352], [2.427, 4.755, 7.135], [3.879, 13.122, 10.5], [11.012, 8.894, 8.579], [8.128, 2.656, 10.684], [3.24, 4.094, 13.185], [12.568, 6.143, 5.95], [7.501, 11.791, 7.517], [8.412, 0.739, 4.824], [4.59, 6.246, 4.553], [3.312, 6.751, 8.038], [0.524, 11.083, 10.264], [9.389, 13.277, 1.219], [7.452, 2.301, 2.127], [12.769, 8.015, 1.293], [11.663, 7.112, 11.728], [13.05, 10.891, 5.898], [3.849, 7.576, 12.421], [5.969, 3.15, 3.717], [2.276, 1.214, 3.101], [10.725, 4.981, 8.945], [9.915, 1.363, 7.869], [11.136, 13.051, 11.609], [4.837, 13.052, 3.707], [4.264, 3.383, 6.749], [5.984, 10.822, 0.986], [0.253, 1.192, 9.483], [7.308, 6.319, 12.072], [4.172, 2.002, 0.137], [2.804, 13.289, 7.045], [0.751, 9.394, 7.09], [12.507, 11.917, 1.413], [9.276, 6.094, 1.385]]}}, "notes_on_the_results": {"why_null": "Values of r2scan_gap_ev and hse06_gap_ev that aren't known to be sound are left out."}, "run_times": ["the first learned potential's quench at 0.5 K/ps in LAMMPS, 4 melts to a run, 4 runs (400 atoms): 4,062 to 4,581 s each on 4 vCPUs (AMD EPYC, Intel Xeon).", "the second learned potential's quench at 0.5 K/ps in LAMMPS, 16 melts to a run: 6,333 s on 16 vCPUs (AMD EPYC).", "the second learned potential's quench of small cells in LAMMPS, 6 cells to a run: 140 s on 8 vCPUs (AMD EPYC).", "r²SCAN-D3 relaxation of the atoms in the DFT code, 6 cells to a run: 491 s on 16 vCPUs (Intel Xeon).", "HSE06 single point, 6 cells to a run: 795 s on 16 vCPUs (Intel Xeon).", "r²SCAN-D3 single point, 6 cells to a run: 90 s on 16 vCPUs (AMD EPYC)."]}